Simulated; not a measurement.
{"series": "Paramagnetic pairs with Sc on a site of Al in wurtzite AlN, at the charge -2", "what_changes": "its partner (a small v is a vacancy)", "about": "These values are gathered from the members' own records, and the series may have further members that aren't given here. A pair of members is compared in the methods that have both. The methods disagree on it if two put it in opposite orders, each by more than any stated margin, and it's otherwise too close to tell if one is within that margin. Signs are counted likewise. A percentage is null where the mean size is within the margin. Agreement between methods doesn't show that they're right.", "quantities": [{"quantity": "the principal hyperfine coupling of ²⁷Al, for the shell and along the axis where it's largest in HSE06, in MHz", "methods_and_checks": ["These are calculated by DFT in VASP, in HSE06, a dielectric-dependent PBE0, r²SCAN and PBEsol, all at HSE06's static structure, with no spin–orbit coupling. Even in the hybrids, a small isotropic part can be off by tens of per cent or more for that reason, as each record's tests on radicals show. Each cell has one k-point. For the same spin density a coupling goes as 1/S. Against measured couplings, HSE06's median error in size was 7% for nuclei other than transition-metal guests' own, which passed our check, and 39% for those, which missed it: d³ and d⁵ ions were too small, and the d⁷ and d⁸ ions of Co, Ni and Cu too large."], "members": [{"member": "v_Al, S = 1/2", "HSE06": -31.0, "DD-PBE0": -30.8, "r²SCAN": -30.8, "PBEsol": -22.8}, {"member": "v_N, S = 1/2", "HSE06": 368.0, "DD-PBE0": 367.0, "r²SCAN": 373.0, "PBEsol": 338.0}], "agreement": {"margin": 1.0, "all methods": {"on_each_member's_sign": {"agree": 2, "disagree": 0}, "on_each_pair's_order": {"agree": 1, "disagree": 0}}, "DD-PBE0 against HSE06": {"on_each_member's_sign": {"agree": 2, "disagree": 0}, "on_each_pair's_order": {"agree": 1, "disagree": 0}, "mean_difference": -0.4, "mean_absolute_difference_as_percent_of_the_mean_size": 0.3, "mean_absolute_difference_in_changes_between_members_as_percent_of_their_mean_size": 0.3}, "r²SCAN against HSE06": {"on_each_member's_sign": {"agree": 2, "disagree": 0}, "on_each_pair's_order": {"agree": 1, "disagree": 0}, "mean_difference": 2.6, "mean_absolute_difference_as_percent_of_the_mean_size": 1.3, "mean_absolute_difference_in_changes_between_members_as_percent_of_their_mean_size": 1.2}, "PBEsol against HSE06": {"on_each_member's_sign": {"agree": 2, "disagree": 0}, "on_each_pair's_order": {"agree": 1, "disagree": 0}, "mean_difference": -10.9, "mean_absolute_difference_as_percent_of_the_mean_size": 9.6, "mean_absolute_difference_in_changes_between_members_as_percent_of_their_mean_size": 9.6}}}, {"quantity": "the principal hyperfine coupling of ¹⁴N, for the shell and along the axis where it's largest in HSE06, in MHz", "methods_and_checks": ["These are calculated by DFT in VASP, in HSE06, a dielectric-dependent PBE0, r²SCAN and PBEsol, all at HSE06's static structure, with no spin–orbit coupling. Even in the hybrids, a small isotropic part can be off by tens of per cent or more for that reason, as each record's tests on radicals show. Each cell has one k-point. For the same spin density a coupling goes as 1/S. Against measured couplings, HSE06's median error in size was 7% for nuclei other than transition-metal guests' own, which passed our check, and 39% for those, which missed it: d³ and d⁵ ions were too small, and the d⁷ and d⁸ ions of Co, Ni and Cu too large."], "members": [{"member": "v_Al, S = 1/2", "HSE06": 105.0, "DD-PBE0": 104.0, "r²SCAN": 123.0, "PBEsol": 75.1}, {"member": "v_N, S = 1/2", "HSE06": 30.8, "DD-PBE0": 30.8, "r²SCAN": 33.6, "PBEsol": 29.4}], "agreement": {"margin": 1.0, "all methods": {"on_each_member's_sign": {"agree": 2, "disagree": 0}, "on_each_pair's_order": {"agree": 1, "disagree": 0}}, "DD-PBE0 against HSE06": {"on_each_member's_sign": {"agree": 2, "disagree": 0}, "on_each_pair's_order": {"agree": 1, "disagree": 0}, "mean_difference": -0.5, "mean_absolute_difference_as_percent_of_the_mean_size": 0.7, "mean_absolute_difference_in_changes_between_members_as_percent_of_their_mean_size": 1.3}, "r²SCAN against HSE06": {"on_each_member's_sign": {"agree": 2, "disagree": 0}, "on_each_pair's_order": {"agree": 1, "disagree": 0}, "mean_difference": 10.4, "mean_absolute_difference_as_percent_of_the_mean_size": 15.3, "mean_absolute_difference_in_changes_between_members_as_percent_of_their_mean_size": 20.5}, "PBEsol against HSE06": {"on_each_member's_sign": {"agree": 2, "disagree": 0}, "on_each_pair's_order": {"agree": 1, "disagree": 0}, "mean_difference": -15.7, "mean_absolute_difference_as_percent_of_the_mean_size": 23.0, "mean_absolute_difference_in_changes_between_members_as_percent_of_their_mean_size": 38.4}}}]}